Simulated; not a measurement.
{"formula": "Mn2Rh4GaGe", "space_group": "R-3m", "property": "magnetocrystalline anisotropy and orbital moments", "method": {"name": "r²SCAN with spin–orbit coupling, in the projected form, by second variation, summed by tetrahedra", "program": "dft", "known_error": "On 20 ferromagnetic metals in our tests, given their measured structures and orders, it had the measured easy direction for 16 and the anisotropy constant within a factor of two for 10, but another order can reverse its sign. r²SCAN has no unique form for spins that can tilt. On 60 random magnets with small cells, in the DFT code but with smearing, older PAW data and coarser k-meshes, the spin–orbit part in its multicollinear form, which we trust less, differed from the projected form's by a median of 21%, and had the other sign for 6. In the projected form, second variation came within 10% of self-consistent runs for 56 of the 58 of those that had both."}, "notes": ["The anisotropy is for 0 K, and includes the dipolar energy. We haven't tested the orbital moments against measurements.", "An element's sites are numbered as they come in the structure.", "The remaining notes are on the crystal's structure and ground state.", "r²SCAN can give a metal moments that are too large, or that the real one lacks, and can choose the wrong order."], "caution": "Some of these results are doubtful; see the notes after them.", "values": {"anisotropy_constant_MJ_per_m3": -0.024, "anisotropy_energy_meV_per_magnetic_atom": -0.0081, "easy_plane_at_right_angles_to": "c", "direction_is_clear_of_the_k_point_error": false, "spin_magnetisation_T": 0.98, "orbital_moments_μB": {"spins along c": {"Mn": 0.021, "Rh1": 0.006, "Rh2": 0.009}, "spins along a": {"Mn": 0.021, "Rh1": 0.006, "Rh2": 0.008}}}, "structure": {"cell": {"a": 4.261, "c": 20.856}, "sites": [["Mn", "6c", 0, 0, 0.2515], ["Rh", "6c", 0, 0, 0.1261], ["Rh", "6c", 0, 0, 0.3764], ["Ga", "3a", 0, 0, 0], ["Ge", "3b", 0, 0, 0.5]], "relaxed_in": "r²SCAN", "starting_structure": "a guess, made by putting other elements into another crystal's structure, and relaxing or resizing it with learned potentials"}, "ground_state": {"method": "r²SCAN", "program": "dft", "energy_above_hull_meV_per_atom": 0, "magnetic_order": "ferromagnetic"}, "notes_on_the_results": {"notes": ["Spin–orbit coupling is added to the collinear state by second variation. In r²SCAN the spin moments within atomic spheres are Mn 3.84, Rh1 0.37, Rh2 0.41, Ga −0.04 μB. The magnetic atoms are taken to be those of Mn.", "The spins come out lying in the plane at right angles to c. Along c they cost 0.0081 meV per magnetic atom more, so K = −0.0236 MJ/m³, to within about 0.0159 from the k-points and how they are summed. K is too near its error, so which direction is easier isn't settled.", "In meV per magnetic atom, the energy along a less that along c is made of −0.0044 from spin–orbit coupling in second variation with smearing, −0.0035 from removing the smearing and −0.0001 from the dipolar fields between the atoms (without a sample's shape). Half the change in each element's spin–orbit energy is Mn +0.0062, Rh −0.0118, Ga +0.0014, Ge −0.0019. That splits what two elements cause together equally between them, and would add up to the first part if second order were exact. The shares leave out what removing the smearing adds, so they are at best a rough guide to which element causes the anisotropy.", "Orbital moments are means over a site's atoms, projected on orthogonalised (Löwdin) atomic orbitals, in second variation, and positive where parallel to the atom's spin.", "The anisotropy field 2|K|/M would be 0.061 T, but no field, magnetic hardness or energy product is given as a value, since K's sign isn't settled.", "The dipolar part is summed over the spin density of the run without spin–orbit coupling. It leaves out each atom's field on itself, taking an atom to be all the points that lie nearest to it.", "In its projected form, r²SCAN sees the spin density only along the direction that is being tested, so a tilt of the spins away from that direction has no exchange field.", "By the DFT code's own check, second variation's spin–orbit part may be off even in sign, through terms of higher order in the coupling or too coarse a k-mesh.", "The finest k-mesh has 10,584 points. The directions' energies are summed on it by tetrahedra, which have no smearing but converge more slowly with the k-mesh. The density, the spin and orbital moments and the elements' shares have a Gaussian smearing of 0.1 eV. The PAW data and the cutoff, of 528 eV, are the defaults of the DFT code."]}, "run_times": {"this_property": ["r²SCAN single point (8 atoms, 392 k-points, spin-polarised): 18 s on 4 vCPUs (Intel Xeon).", "NumPy and SciPy, dipolar sum over the spin density: 4 s on 4 vCPUs (Intel Xeon).", "r²SCAN single point with force-theorem magnetic anisotropy, continued from the converged state, 3 runs (8 atoms, 392 k-points, spin-polarised): from 50 s to 5.9 min (10,584-point k-mesh for the non-self-consistent bands) on 4 vCPUs (Intel Xeon), summing to 9.3 min.", "Together these used 39 vCPU-minutes."]}}